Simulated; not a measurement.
{"material": "P4₁2₁2 TeO₂(101) on F-43m ThNiSn(100)", "family": "junctions of semiconductors and insulators", "design": {"substrate": "ThNiSn", "film": "TeO2", "fit": 1}, "method": "One abrupt interface between two stoichiometric slabs in vacuum, at 0 K, with the film strained to the substrate. The bulk runs that line the slabs up are on that build too, but HSE06's edges are from an earlier one, and keep the places that they have there against the middle of r²SCAN+rVV10's gap. Indices are on the axes of each space group's standard setting. Each crystal was relaxed beforehand in r²SCAN+rVV10 in VASP. The learned potential PET-MAD ranked its faces and endings, and with D3 chose the arrangement, and but for magnetic metals and some other magnets set the film's thinning and inner displacements and each slab's far face, which DFT at first holds as they are. On earlier builds of our DFT code (PAW, 480 eV, dipole correction), r²SCAN+rVV10 first relaxed up to 6 Å on each side of the interface, and the same atoms of each slab alone, for up to three pairs of endings. The reported pair is the one that then had the highest work of separation less the cost of its two cuts, which is the potential's less what the bare slabs gain in DFT. Our DFT code's own optimiser moved every atom of the film, in the joined cell and alone, and the substrate's outer layers in the joined cell. The bare substrate stayed as it was. Band edges are those of the unstrained bulk crystals in HSE06, plus any spin–orbit shift, lined up by the atoms' potentials in each slab's middle, and followed to the interface along any field there. The spin–orbit shifts of ThNiSn and TeO₂ are from r²SCAN in VASP.", "check_against_measurements": {"summary": "The valence offsets were compared with published measurements on 103 pairs, whatever face was measured, and the conduction offsets on 40, many of them derived from measured gaps. They were 0.91 and 0.93 eV off (root mean square). Half of the valence offsets were within 0.38 eV, but 19 missed by over 1 eV, and the worst by 3.9 eV. Sorted afterwards, those with a face that is said to be made neutral by a partly filled plane, or with a warning of a field, did no better than predicting no change, and those with a gap of over 6 eV were about 1.2 eV off. The work and the dipole are unchecked. About a fifth of the library was added after this comparison: most of its magnets, ordered alloys and semimetals, every crystal of over 24 atoms, and those with Pr, Nd or a noble gas.", "properties": {"valence offset": {"bar": "missed, with a mean error in a change of 0.92 eV, against a bar of 0.35 and 1.76 for predicting no change", "least_change_taken_as_resolved": "0.95 eV"}, "conduction offset": {"bar": "missed, with a mean error in a change of 0.70 eV, against a bar of 0.35 and 1.42 for predicting no change", "least_change_taken_as_resolved": "0.95 eV"}}}, "known_limit": "Our DFT code often warns that a k-mesh, which is shifted off Γ, lacks the crystal's symmetry. For 107 bulk crystals with that warning, the HSE06 gaps were within 0.1 eV of VASP's. Its effect on the slabs is untested.", "warnings": ["Nothing tests how far the two crystals would react in time, or whether this interface could be grown. Other faces, endings or oxygen contents can give very different values."], "caution": "Some of these results are doubtful; see the notes after them.", "substrate": {"formula": "ThNiSn", "space_group": "F-43m", "lattice_lengths_A": [6.542, 6.542, 6.542], "face": "(100)", "cells_in_the_ending": 2, "outer_planes_before_relaxing": "Ni, Th₂Sn₂ at 1.6 Å", "on_the_relaxed_bare_face": "each element's outermost atom lies at a depth of 0.0 Å for Ni, 0.9 Å for Sn and 1.0 Å for Th", "hse06_gap_eV": 0.23, "r2scan_rvv10_gap_without_spin_orbit_coupling_eV": 0.43, "spin_orbit_coupling_included": true, "bare_ionisation_energy_eV": 4.04, "bare_electron_affinity_eV": 3.8}, "film": {"formula": "TeO2", "space_group": "P4_12_12", "lattice_lengths_A": [4.776, 4.776, 7.6], "face": "(101)", "cells_in_the_ending": 1, "outer_planes_before_relaxing": "TeO₂, TeO at 0.9 Å, O at 1.2 Å, TeO at 1.7 Å", "on_the_relaxed_bare_face": "each element's outermost atom lies at a depth of 0.0 Å for O and 0.1 Å for Te", "note": "The lattice lengths are the unstrained crystal's, and the bare levels the strained film's.", "hse06_gap_eV": 4.12, "r2scan_rvv10_gap_without_spin_orbit_coupling_eV": 3.46, "spin_orbit_coupling_included": true, "bare_ionisation_energy_eV": 7.03, "bare_electron_affinity_eV": 2.91}, "fit": "2 cells of TeO₂(101) on 4 of ThNiSn(100), with [10-1] along [01-1], in 85.6 Å² and 204 atoms; the film is strained by +3.1% and −3.1% in the plane, and started at +0.6% along its normal", "values": {"valence_offset_eV": -2.8, "conduction_offset_eV": 1.09, "work_of_separation_J_per_m2": 1.92, "shortest_distance_across_A": 1.93, "interface_dipole_eV": 0.19, "alignment": "straddling (type I), with the lower conduction edge in ThNiSn and the higher valence edge in ThNiSn"}, "standard_errors": {}, "definitions": {"valence_offset_eV": "The film's valence edge less the substrate's.", "conduction_offset_eV": "The film's conduction edge less the substrate's.", "work_of_separation_J_per_m2": "The energy to part the interface into two relaxed slabs, with the film still strained.", "shortest_distance_across_A": "The shortest distance between an atom of the substrate and one of the film.", "interface_dipole_eV": "How far joining raises the film's levels against the substrate's, from where a common vacuum level puts them."}, "search": ["the learned potential PET-MAD, with D3's dispersion, relaxed 32 placings, and has a work of separation of 1.94 J/m² for this one", "ThNiSn(100) is made neutral by a partly filled outer plane, and ends, before relaxing and in 2 cells of its face, in Ni, Th₂Sn₂ at 1.6 Å", "TeO₂ ends, before relaxing and in one cell of its face, in TeO₂, TeO at 0.9 Å, O at 1.2 Å, TeO at 1.7 Å", "TeO₂ is chiral, and the search may have laid it in either hand"], "other_endings": [], "bonding": "shortest distance across 1.93 Å (O–Ni, the film's atom first); contacts within 1.17 times their covalent radii and 0.7 Å of both atoms' shortest: O–Ni 3.5 per nm² at 1.93–2.11 Å, O–Th 8.2 per nm² at 2.20–2.58 Å, Te–Ni 1.2 per nm² at 2.55 Å, Te–Sn 2.3 per nm² at 2.94–3.02 Å", "structure": {"cell_A": [[0.0, 9.252, 0.0], [-9.252, 0.0, 0.0], [0.0, 0.0, 56.0]], "symbols": "Ni Th Sn Th Sn Ni Ni Th Sn Th Sn Ni Ni Th Sn Th Sn Ni Ni Th Sn Th Sn Ni Ni Th Sn Th Sn Ni Ni Th Sn Th Sn Ni Ni Th Sn Th Sn Ni Ni Th Sn Th Sn Ni Ni Th Sn Th Sn Ni Ni Th Sn Th Sn Ni Ni Th Sn Th Sn Ni Ni Th Sn Th Sn Ni Ni Th Sn Th Sn Ni Ni Th Sn Th Sn Ni Te O O O Te O O Te O O O Te Te O O O Te O O Te O O O Te Te O O O Te O O Te O O O Te Te O O O Te O O Te O O O Te Te O O O Te O O Te O O O Te Te O O O Te O O Te O O O Te Te O O O Te O O Te O O O Te Te O O O Te O O Te O O O Te Te O O O Te O O Te O O O Te Te O O O Te O O Te O O O Te", "substrate_atoms": 84, "positions_from_the_learned_potential_A": [[-2.31, 4.62, 6.77], [-4.66, 4.63, 7.91], [-2.31, 2.31, 7.84], [-9.21, 4.63, 7.91], [-6.94, 2.32, 7.83], [-9.25, 6.94, 9.51], [-9.25, 2.32, 9.5], [-6.94, 2.31, 11.13], [-9.25, 4.62, 11.15], [-2.31, 2.31, 11.13], [-4.63, 4.63, 11.15], [-2.31, 4.63, 12.76], [-6.94, 4.63, 12.76], [-4.63, 4.63, 14.4], [-6.94, 6.94, 14.4], [0.0, 4.63, 14.4], [-6.94, 2.31, 14.4], [0.0, 6.94, 16.03], [-9.25, 2.31, 16.03], [-2.31, 6.94, 17.67], [0.0, 4.63, 17.67], [-2.31, 2.31, 17.67], [0.0, 0.0, 17.67], [-2.31, 4.63, 19.31], [-6.94, 4.63, 19.31], [-4.63, 4.63, 20.94], [-2.31, 2.31, 20.94], [0.0, 4.63, 20.94], [-6.94, 2.31, 20.94], [-0.0, 6.94, 22.58], [-0.0, 2.31, 22.58], [-2.3, 6.91, 24.14], [-9.25, 4.61, 24.44], [-2.34, 2.32, 24.14], [-0.01, 9.24, 24.2], [-2.29, 4.62, 25.94], [-6.98, 4.55, 26.0], [-9.15, 9.0, 27.52], [-2.03, 2.33, 27.22], [-0.06, 4.74, 28.25], [-7.16, 2.33, 27.39], [-0.03, 2.11, 28.84], [-6.94, 9.25, 6.77], [-0.04, 0.0, 7.91], [-6.94, 6.94, 7.84], [-4.59, 0.0, 7.91], [-2.31, 6.95, 7.83], [-4.62, 2.32, 9.51], [-4.62, 6.94, 9.5], [-2.31, 6.94, 11.13], [-4.62, 9.25, 11.15], [-6.94, 6.94, 11.13], [-0.0, 9.25, 11.15], [-6.94, 0.0, 12.76], [-2.31, 0.0, 12.76], [0.0, 0.0, 14.4], [-2.31, 2.31, 14.4], [-4.63, 0.0, 14.4], [-2.31, 6.94, 14.4], [-4.63, 2.31, 16.03], [-4.63, 6.94, 16.03], [-6.94, 2.31, 17.67], [-4.63, 0.0, 17.67], [-6.94, 6.94, 17.67], [-4.63, 4.63, 17.67], [-6.94, 0.0, 19.31], [-2.31, 0.0, 19.31], [0.0, 0.0, 20.94], [-6.94, 6.94, 20.94], [-4.63, 0.0, 20.94], [-2.31, 6.94, 20.94], [-4.63, 2.31, 22.58], [-4.63, 6.94, 22.58], [-6.93, 2.31, 24.19], [-4.62, 9.24, 24.21], [-6.97, 6.92, 24.13], [-4.64, 4.62, 24.44], [-6.91, 9.25, 25.73], [-2.3, 9.24, 25.78], [-4.49, 4.37, 28.21], [-6.64, 6.8, 27.22], [-4.58, 0.24, 27.53], [-2.53, 6.9, 27.27], [-4.73, 6.98, 28.83], [-6.43, 0.79, 49.12], [-1.04, 2.89, 49.04], [-7.33, 8.33, 49.23], [-6.8, 5.63, 48.69], [-8.34, 6.69, 48.4], [-7.77, 1.6, 48.06], [-0.79, 0.08, 47.61], [-1.48, 3.97, 47.57], [-9.15, 5.02, 47.38], [-0.28, 2.65, 46.32], [-8.0, 7.38, 46.65], [-8.79, 0.93, 46.37], [-6.49, 6.98, 45.17], [-1.09, 0.44, 44.99], [-7.05, 5.2, 45.01], [-7.41, 2.54, 44.51], [-8.62, 3.96, 44.16], [-7.69, 7.93, 44.04], [-0.7, 6.49, 43.47], [-1.66, 1.16, 43.34], [-0.48, 2.62, 43.02], [-0.17, 9.24, 42.44], [-8.08, 4.63, 42.48], [-8.78, 7.47, 42.34], [-6.5, 4.35, 41.1], [-1.07, 7.12, 40.93], [-7.01, 2.54, 40.93], [-7.38, 9.2, 40.43], [-8.62, 1.34, 40.1], [-7.69, 5.31, 39.98], [-0.7, 3.87, 39.4], [-1.66, 7.8, 39.28], [-0.48, 0.0, 38.96], [-0.17, 6.63, 38.38], [-8.08, 2.01, 38.41], [-8.78, 4.85, 38.27], [-6.5, 1.73, 37.04], [-1.07, 4.5, 36.86], [-7.01, 9.17, 36.86], [-7.38, 6.58, 36.36], [-8.62, 7.98, 36.03], [-7.69, 2.69, 35.91], [-0.7, 1.25, 35.33], [-1.7, 5.11, 35.2], [-0.47, 6.55, 34.82], [-0.17, 4.0, 34.33], [-7.98, 8.56, 34.32], [-8.79, 2.23, 34.17], [-6.64, 8.5, 32.81], [-0.92, 1.85, 32.63], [-7.15, 6.58, 32.51], [-7.38, 3.88, 32.2], [-8.78, 5.7, 31.92], [-7.72, 0.57, 32.11], [-0.37, 7.5, 31.82], [-1.92, 2.59, 31.21], [-0.45, 3.43, 30.29], [-0.7, 0.29, 29.51], [-8.53, 5.8, 30.03], [-6.69, 8.39, 29.69], [-1.81, 0.79, 49.12], [-5.67, 2.89, 49.04], [-2.71, 8.33, 49.23], [-2.17, 5.63, 48.69], [-3.71, 6.69, 48.4], [-3.15, 1.6, 48.06], [-5.41, 0.08, 47.61], [-6.1, 3.97, 47.57], [-4.53, 5.02, 47.38], [-4.9, 2.65, 46.32], [-3.37, 7.38, 46.65], [-4.17, 0.93, 46.37], [-1.87, 6.98, 45.17], [-5.71, 0.44, 44.99], [-2.43, 5.2, 45.01], [-2.78, 2.54, 44.51], [-3.99, 3.96, 44.16], [-3.07, 7.93, 44.04], [-5.33, 6.49, 43.47], [-6.29, 1.16, 43.34], [-5.11, 2.62, 43.02], [-4.8, 9.24, 42.44], [-3.45, 4.63, 42.48], [-4.15, 7.47, 42.34], [-1.87, 4.35, 41.1], [-5.7, 7.12, 40.93], [-2.39, 2.54, 40.93], [-2.75, 9.2, 40.43], [-3.99, 1.34, 40.1], [-3.07, 5.31, 39.98], [-5.33, 3.87, 39.4], [-6.29, 7.8, 39.28], [-5.11, 0.0, 38.96], [-4.8, 6.63, 38.38], [-3.45, 2.01, 38.41], [-4.15, 4.85, 38.27], [-1.87, 1.73, 37.04], [-5.7, 4.5, 36.86], [-2.39, 9.17, 36.86], [-2.75, 6.58, 36.36], [-3.99, 7.98, 36.03], [-3.07, 2.69, 35.91], [-5.33, 1.25, 35.33], [-6.27, 5.17, 35.19], [-5.08, 6.6, 34.84], [-4.79, 3.97, 34.29], [-3.44, 8.62, 34.32], [-4.15, 2.21, 34.19], [-1.68, 8.21, 33.25], [-5.22, 2.0, 32.31], [-2.54, 6.47, 32.9], [-2.43, 4.0, 32.42], [-3.76, 5.42, 31.68], [-2.59, 9.11, 31.83], [-3.99, 7.08, 30.63], [-6.61, 2.55, 31.1], [-5.51, 3.83, 30.09], [-3.47, 0.33, 29.42], [-2.97, 4.7, 30.0], [-2.21, 8.27, 30.03]], "relaxed_positions_A": [[-2.31, 4.62, 6.77], [-4.66, 4.63, 7.91], [-2.31, 2.31, 7.84], [-9.21, 4.63, 7.91], [-6.94, 2.32, 7.83], [-9.25, 6.94, 9.51], [-9.25, 2.32, 9.5], [-6.94, 2.31, 11.13], [-9.25, 4.62, 11.15], [-2.31, 2.31, 11.13], [-4.63, 4.63, 11.15], [-2.31, 4.63, 12.76], [-6.94, 4.63, 12.76], [-4.63, 4.63, 14.4], [-6.94, 6.94, 14.4], [0.0, 4.63, 14.4], [-6.94, 2.31, 14.4], [0.0, 6.94, 16.03], [-9.25, 2.31, 16.03], [-2.31, 6.94, 17.67], [0.0, 4.63, 17.67], [-2.31, 2.31, 17.67], [0.0, 0.0, 17.67], [-2.31, 4.63, 19.31], [-6.94, 4.63, 19.31], [-4.63, 4.63, 20.94], [-2.31, 2.31, 20.94], [0.0, 4.63, 20.94], [-6.94, 2.31, 20.94], [0.0, 6.94, 22.58], [0.0, 2.31, 22.58], [-2.29, 6.91, 24.13], [-9.25, 4.61, 24.47], [-2.33, 2.34, 24.15], [-0.02, 9.25, 24.21], [-2.31, 4.61, 25.96], [-6.91, 4.59, 25.93], [-9.17, 8.96, 27.48], [-2.1, 2.29, 27.26], [-0.47, 4.64, 28.74], [-7.27, 2.42, 27.39], [-0.06, 2.0, 28.82], [-6.94, 9.25, 6.77], [-0.04, 0.0, 7.91], [-6.94, 6.94, 7.84], [-4.59, 0.0, 7.91], [-2.31, 6.95, 7.83], [-4.62, 2.32, 9.51], [-4.62, 6.94, 9.5], [-2.31, 6.94, 11.13], [-4.62, 9.25, 11.15], [-6.94, 6.94, 11.13], [-0.0, 9.25, 11.15], [-6.94, 0.0, 12.76], [-2.31, 0.0, 12.76], [0.0, 0.0, 14.4], [-2.31, 2.31, 14.4], [-4.63, 0.0, 14.4], [-2.31, 6.94, 14.4], [-4.63, 2.31, 16.03], [-4.63, 6.94, 16.03], [-6.94, 2.31, 17.67], [-4.63, 0.0, 17.67], [-6.94, 6.94, 17.67], [-4.63, 4.63, 17.67], [-6.94, 0.0, 19.31], [-2.31, 0.0, 19.31], [0.0, 0.0, 20.94], [-6.94, 6.94, 20.94], [-4.63, 0.0, 20.94], [-2.31, 6.94, 20.94], [-4.63, 2.31, 22.58], [-4.63, 6.94, 22.58], [-6.92, 2.3, 24.2], [-4.61, 9.24, 24.25], [-6.97, 6.93, 24.12], [-4.63, 4.64, 24.45], [-6.9, 9.2, 25.8], [-2.33, 9.24, 25.81], [-4.46, 4.37, 28.25], [-6.54, 6.76, 27.19], [-4.63, 0.29, 27.62], [-2.57, 6.92, 27.24], [-4.69, 6.97, 28.91], [-6.27, 0.71, 49.3], [-0.89, 2.84, 49.23], [-7.13, 8.24, 49.42], [-6.62, 5.57, 48.86], [-8.16, 6.63, 48.6], [-7.63, 1.49, 48.27], [-0.63, 0.05, 47.77], [-1.3, 3.91, 47.76], [-8.99, 4.96, 47.58], [-0.06, 2.6, 46.5], [-7.86, 7.33, 46.87], [-8.62, 0.88, 46.55], [-6.34, 6.98, 45.38], [-0.88, 0.4, 45.16], [-6.89, 5.18, 45.25], [-7.17, 2.53, 44.72], [-8.38, 3.94, 44.39], [-7.54, 7.91, 44.27], [-0.61, 6.52, 43.65], [-1.46, 1.15, 43.52], [-0.23, 2.54, 43.21], [0.03, 9.2, 42.58], [-7.83, 4.59, 42.69], [-8.64, 7.4, 42.51], [-6.32, 4.26, 41.27], [-0.86, 7.04, 41.07], [-6.9, 2.46, 41.17], [-7.15, 9.08, 40.63], [-8.36, 1.23, 40.25], [-7.48, 5.19, 40.11], [-0.53, 3.75, 39.58], [-1.44, 7.71, 39.39], [-0.19, -0.16, 39.05], [0.05, 6.49, 38.5], [-7.71, 1.87, 38.59], [-8.64, 4.69, 38.4], [-6.3, 1.58, 37.1], [-0.96, 4.37, 37.05], [-6.88, 9.03, 36.95], [-7.14, 6.37, 36.48], [-8.3, 7.79, 36.1], [-7.55, 2.56, 36.11], [-0.52, 1.01, 35.45], [-1.5, 4.95, 35.33], [-0.25, 6.32, 34.93], [-0.05, 3.75, 34.52], [-7.71, 8.36, 34.38], [-8.62, 2.02, 34.32], [-6.45, 8.36, 32.75], [-0.79, 1.56, 32.88], [-6.92, 6.38, 32.66], [-7.2, 3.7, 32.35], [-8.59, 5.57, 32.18], [-7.46, 0.59, 32.27], [-0.08, 7.39, 32.01], [-1.76, 2.24, 31.42], [-0.3, 3.06, 30.52], [-0.72, 0.14, 29.55], [-8.46, 5.55, 30.29], [-6.75, 8.23, 29.73], [-1.63, 0.71, 49.3], [-5.52, 2.84, 49.23], [-2.49, 8.24, 49.42], [-1.99, 5.57, 48.87], [-3.53, 6.63, 48.6], [-3.01, 1.49, 48.28], [-5.25, 0.04, 47.78], [-5.92, 3.91, 47.76], [-4.36, 4.96, 47.58], [-4.69, 2.59, 46.51], [-3.22, 7.33, 46.87], [-3.99, 0.88, 46.56], [-1.71, 6.98, 45.38], [-5.51, 0.39, 45.17], [-2.26, 5.19, 45.25], [-2.54, 2.53, 44.72], [-3.76, 3.94, 44.39], [-2.92, 7.91, 44.28], [-5.22, 6.51, 43.67], [-6.08, 1.14, 43.52], [-4.85, 2.53, 43.22], [-4.59, 9.19, 42.59], [-3.2, 4.59, 42.7], [-4.0, 7.39, 42.53], [-1.69, 4.26, 41.28], [-5.49, 7.02, 41.09], [-2.28, 2.46, 41.17], [-2.52, 9.11, 40.58], [-3.76, 1.24, 40.24], [-2.86, 5.18, 40.12], [-5.19, 3.75, 39.54], [-6.07, 7.68, 39.43], [-4.85, -0.17, 39.08], [-4.62, 6.46, 38.52], [-3.19, 1.91, 38.58], [-3.99, 4.68, 38.42], [-1.7, 1.53, 37.13], [-5.48, 4.31, 36.93], [-2.31, 9.0, 37.04], [-2.58, 6.43, 36.46], [-3.84, 7.79, 36.1], [-2.92, 2.43, 36.0], [-5.38, 1.19, 35.16], [-6.03, 4.97, 35.26], [-4.87, 6.41, 34.92], [-4.54, 3.84, 34.37], [-3.28, 8.47, 34.43], [-4.0, 2.04, 34.21], [-1.52, 8.07, 33.28], [-4.95, 1.93, 32.34], [-2.32, 6.31, 32.88], [-2.22, 3.77, 32.45], [-3.53, 5.26, 31.69], [-2.44, 8.98, 31.92], [-4.0, 6.86, 30.71], [-6.38, 2.48, 31.2], [-5.21, 3.76, 30.23], [-3.46, 0.07, 29.49], [-2.58, 4.76, 29.97], [-2.14, 8.06, 30.0]], "largest_force_eV_per_A": 0.01}, "notes_on_the_results": {"warnings": ["ThNiSn's bare levels, and so the dipole, are those of its partly filled plane, and may be far from a real surface's. So may the line-up, where the crystals hardly bond.", "The joined cell has rearranged, moving an atom of Th in ThNiSn by 1.3 Å and an atom of Te in TeO₂ by 2.0 Å, and another search could end elsewhere.", "The crystals have begun to react or mix, and the values include that. These atoms have lost at least half of their shortest bonds to their own crystal, and are bonded to the other: 2 O of TeO₂ (from Te to Ni), 1 Te of TeO₂ (from O to Ni) and 2 O of TeO₂ (from Te to Th).", "In the joined cell, through much of the slab of TeO₂, some distances between neighbours have changed by about 0.3 Å beyond any strain, so it may no longer have the structure that is named.", "The film is thin, and has vacuum above it, so one under an electrode could keep more polarisation. Where the cell is wide enough, it may have lost its field by splitting into columns that are polarised in opposite directions, in a pattern that depends on the cell and can differ between the joined cell and the film alone. The comparison with measurements had nearly rigid films, and doesn't test a freed one."]}, "run_times": ["structure search with the learned potential PET-MAD and D3 (204 atoms): 521 s on 16 vCPUs (Intel Xeon).", "r²SCAN+rVV10 potentials and edges of a bulk crystal in our DFT code, 2 runs (3 to 12 atoms): 5 to 6 s each on 16 vCPUs (AMD EPYC).", "HSE06 band edges of a bulk crystal in our DFT code, 2 runs (3 to 12 atoms): 10 to 14 s each on 16 vCPUs (AMD EPYC).", "r²SCAN+rVV10 relaxation of a slab in our DFT code, 3 runs (84 to 204 atoms): 72 to 1,014 s each on 16 vCPUs (AMD EPYC).", "r²SCAN+rVV10 single point of a slab in our DFT code, 3 runs (84 to 204 atoms): 37 to 193 s each on 16 vCPUs (AMD EPYC).", "r²SCAN+rVV10 single point of a slab in our DFT code, 2 runs (204 atoms): 223 to 578 s each on 16 vCPUs (AMD EPYC, Intel Xeon).", "r²SCAN+rVV10 single point of a slab in our DFT code, 3 runs (84 to 120 atoms): 407 to 805 s each on 8 vCPUs (Intel Xeon).", "potentials and band edges of a bulk crystal in our DFT code, in r²SCAN+rVV10, 2 runs (3 to 12 atoms): 4 to 8 s each on 16 vCPUs (AMD EPYC, Intel Xeon).", "r²SCAN+rVV10 relaxation of a slab in our DFT code, by its own optimiser, 2 runs (120 to 204 atoms): 325 to 2,762 s each on 32 vCPUs (Intel Xeon).", "HSE06 band edges of ThNiSn, at listed points and over the zone, in our DFT code (3 atoms): 17 s on 16 vCPUs (AMD EPYC).", "HSE06 band edges of TeO₂, at listed points and over the zone, in our DFT code (12 atoms): 17 s on 16 vCPUs (AMD EPYC)."]}